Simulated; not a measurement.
{"material": "Fm-3m CrN(100) on R-3m CuCrO₂(1-102)", "family": "junctions of semiconductors and insulators", "design": {"substrate": "CuCrO2", "film": "CrN", "fit": 1}, "method": "One abrupt interface between two stoichiometric slabs in vacuum, at 0 K, with the film strained to the substrate. Indices are on the axes of each space group's standard setting. Each crystal was relaxed beforehand in r²SCAN+rVV10 in VASP. The learned potential PET-MAD ranked its faces and endings, and with D3 chose the arrangement, and but for magnetic metals and some other magnets set the film's thinning and inner displacements and each slab's far face, which DFT holds as they are. r²SCAN+rVV10 in our DFT code (PAW, 480 eV, dipole correction) relaxed up to 6 Å on each side of the interface, and the same atoms of each slab alone, for up to three pairs of endings. The values are those of the pair with the highest work of separation less the cost of its two cuts, which is the potential's less what the bare slabs gain in DFT. Band edges are those of the unstrained bulk crystals in HSE06, plus any spin–orbit shift from r²SCAN in VASP, lined up by the atoms' potentials in each slab's middle, and followed to the interface along any field there.", "check_against_measurements": {"summary": "The valence offsets were compared with published measurements on 103 pairs, whatever face was measured, and the conduction offsets on 40, many of them derived from measured gaps. They were 0.91 and 0.93 eV off (root mean square). Half of the valence offsets were within 0.38 eV, but 19 missed by over 1 eV, and the worst by 3.9 eV. Sorted afterwards, those with a face that is said to be made neutral by a partly filled plane, or with a warning of a field, did no better than predicting no change, and those with a gap of over 6 eV were about 1.2 eV off. The work and the dipole are unchecked. About a fifth of the library was added after this comparison: most of its magnets, ordered alloys and semimetals, every crystal of over 24 atoms, and those with Pr, Nd or a noble gas.", "properties": {"valence offset": {"bar": "missed, with a mean error in a change of 0.92 eV, against a bar of 0.35 and 1.76 for predicting no change", "least_change_taken_as_resolved": "0.95 eV"}, "conduction offset": {"bar": "missed, with a mean error in a change of 0.70 eV, against a bar of 0.35 and 1.42 for predicting no change", "least_change_taken_as_resolved": "0.95 eV"}}}, "known_limit": "Our DFT code often warns that a k-mesh, which is shifted off Γ, lacks the crystal's symmetry. For 107 bulk crystals with that warning, the HSE06 gaps were within 0.1 eV of VASP's. Its effect on the slabs is untested.", "warnings": ["Real CrN has another antiferromagnetic order than this one.", "HSE06 can miss a magnet's gap by over 1 eV. It makes those of iron(III)'s and chromium(III)'s oxides too wide, and those of manganese(II)'s compounds too narrow.", "Only one relative direction of the two magnets' spins was tried.", "Nothing tests how far the two crystals would react in time, or whether this interface could be grown. Other faces, endings or oxygen contents can give very different values."], "substrate": {"formula": "CuCrO2", "space_group": "R-3m", "lattice_lengths_A": [2.933, 2.933, 17.195], "face": "(1-102)", "cells_in_the_ending": 1, "outer_planes_before_relaxing": "O, CuCr at 0.5 Å, O at 1.0 Å, O at 2.4 Å", "on_the_relaxed_bare_face": "each element's outermost atom lies at a depth of 0.0 Å for O, 0.5 Å for Cr and 0.5 Å for Cu", "space_group_note": "The group is that without the spins. The cell was relaxed in a magnetic order of lower symmetry.", "hse06_gap_eV": 3.26, "r2scan_rvv10_gap_without_spin_orbit_coupling_eV": 1.89, "spin_orbit_coupling_included": false, "bare_ionisation_energy_eV": 5.76, "bare_electron_affinity_eV": 2.5}, "film": {"formula": "CrN", "space_group": "Fm-3m", "lattice_lengths_A": [4.15, 4.15, 4.15], "face": "(100)", "cells_in_the_ending": 1, "outer_planes_before_relaxing": "Cr₂N₂, Cr₂N₂ at 2.1 Å", "on_the_relaxed_bare_face": "each element's outermost atom lies at a depth of 0.0 Å for N and 0.1 Å for Cr", "space_group_note": "The group is that without the spins. The cell was relaxed in a magnetic order of lower symmetry.", "note": "The lattice lengths are the unstrained crystal's, and the bare levels the strained film's.", "hse06_gap_eV": 1.62, "r2scan_rvv10_gap_without_spin_orbit_coupling_eV": 0.29, "spin_orbit_coupling_included": false, "bare_ionisation_energy_eV": 5.01, "bare_electron_affinity_eV": 3.39}, "fit": "1 cell of CrN(100) on 1 of CuCrO₂(1-102), with [011] along [11-20], in 17.7 Å² and 76 atoms; the film is strained by +3.4% and −0.5% in the plane and −1.6% along its normal", "values": {"valence_offset_eV": 0.56, "conduction_offset_eV": -1.09, "work_of_separation_J_per_m2": 2.54, "shortest_distance_across_A": 1.96, "interface_dipole_eV": -0.19, "alignment": "straddling (type I), with the lower conduction edge in CrN and the higher valence edge in CrN"}, "standard_errors": {}, "definitions": {"valence_offset_eV": "The film's valence edge less the substrate's.", "conduction_offset_eV": "The film's conduction edge less the substrate's.", "work_of_separation_J_per_m2": "The energy to part the interface into two relaxed slabs, with the film still strained.", "shortest_distance_across_A": "The shortest distance between an atom of the substrate and one of the film.", "interface_dipole_eV": "How far joining raises the film's levels against the substrate's, from where a common vacuum level puts them."}, "search": ["the learned potential PET-MAD, with D3's dispersion, relaxed 32 placings, and has a work of separation of 2.25 J/m² for this one", "CuCrO₂ ends, before relaxing and in one cell of its face, in O, CuCr at 0.5 Å, O at 1.0 Å, O at 2.4 Å", "CrN ends, before relaxing and in one cell of its face, in Cr₂N₂, Cr₂N₂ at 2.1 Å", "the potential has no spin, and was given Ga in place of Cr and Al in place of Cr", "in the search, magnetic CrN kept its bulk's structure throughout"], "other_endings": [], "bonding": "shortest distance across 1.96 Å (Cr–O, the film's atom first); contacts within 1.17 times their covalent radii and 0.7 Å of both atoms' shortest: Cr–O 5.6 per nm² at 1.96 Å, N–Cr 5.6 per nm² at 2.10 Å, Cr–Cu 5.6 per nm² at 2.85 Å", "magnetism": ["bulk CuCrO₂ is antiferromagnetic, with 2.8 µB on Cr, which came lowest from 4 collinear starts in VASP's r²SCAN before it was relaxed, though another nearly ties with it; longer and non-collinear orders weren't tried, and the real crystal's may differ", "in our DFT code's spheres, which differ from VASP's, its magnetic atoms nearest the interface have 2.3 µB on Cr, against 2.4 µB on Cr at the bare face; inside the slab they have 2.4 µB on Cr", "CuCrO₂'s cells are counted as magnetic ones, and its slab's moments needn't cancel", "CuCrO₂'s edges leave out spin–orbit coupling", "bulk CrN is antiferromagnetic, with 2.8 µB on Cr, which came lowest from 3 collinear starts in VASP's r²SCAN before it was relaxed, by 23 meV for each magnetic atom; longer and non-collinear orders weren't tried, and the real crystal's may differ", "in our DFT code's spheres, which differ from VASP's, its magnetic atoms nearest the interface have 2.3 µB on Cr, against 2.3 µB on Cr at the bare face; inside the slab they have 2.4 µB on Cr", "CrN's cells are counted as magnetic ones, and its slab's moments needn't cancel", "with spins started as in the bulk, the joined cell has 0.0 µB, and its parts 0.0"], "moments_of_the_structures_atoms_bohr_magnetons": [-0.01, 0.01, -2.32, -0.01, 0.01, 2.39, -0.01, 0.0, -0.0, 0.02, -2.4, -0.0, 0.0, 2.4, -0.02, 0.0, -0.0, 0.02, -2.4, -0.0, 0.0, 2.39, -0.02, 0.0, -0.0, 0.02, -2.38, -0.01, 0.02, 2.34, -0.0, 0.01, 2.41, 0.0, -2.41, -0.0, 2.34, 0.04, -2.34, -0.04, 2.35, -0.0, -2.35, 0.0, 2.35, -0.0, -2.35, 0.0, 2.35, 0.0, -2.35, -0.0, 2.35, 0.0, -2.35, -0.0, 2.35, 0.0, -2.35, 0.0, 2.35, -0.0, -2.36, 0.0, 2.37, -0.01, -2.36, 0.0, 2.37, -0.01, -2.31, 0.03, 2.27, -0.02, -2.33, 0.02], "structure": {"cell_A": [[2.969, 0.0, 0.0], [0.0, 5.962, 0.0], [0.0, 0.0, 53.76]], "symbols": "O Cu Cr O O Cr Cu O O Cu Cr O O Cr Cu O O Cu Cr O O Cr Cu O O Cu Cr O O Cr Cu O Cr N Cr N Cr N Cr N Cr N Cr N Cr N Cr N Cr N Cr N Cr N Cr N Cr N Cr N Cr N Cr N Cr N Cr N Cr N Cr N Cr N Cr N", "substrate_atoms": 32, "positions_from_the_learned_potential_A": [[0.0, 3.9, 6.79], [0.0, 5.67, 7.36], [1.49, 2.9, 7.38], [2.97, 1.53, 7.75], [1.49, 3.15, 9.3], [2.97, 1.93, 9.74], [1.49, 4.93, 9.79], [1.48, 0.74, 10.27], [0.0, 2.41, 11.68], [0.0, 4.18, 12.2], [1.48, 1.2, 12.2], [0.0, 5.95, 12.71], [1.48, 1.72, 14.11], [0.0, 0.5, 14.63], [1.48, 3.48, 14.63], [1.48, 5.25, 15.14], [0.0, 1.02, 16.54], [0.0, 2.79, 17.06], [1.48, 5.77, 17.06], [0.0, 4.55, 17.57], [1.48, 0.32, 18.98], [0.0, 5.07, 19.49], [1.48, 2.09, 19.49], [1.48, 3.87, 20.02], [0.0, 5.54, 21.43], [0.0, 1.37, 21.93], [1.48, 4.32, 21.94], [0.0, 3.15, 22.45], [1.49, 4.78, 23.95], [2.97, 3.55, 24.43], [1.49, 0.64, 24.13], [1.48, 2.37, 24.72], [1.48, 0.33, 46.97], [2.97, 4.8, 46.97], [1.48, 3.31, 46.97], [2.97, 1.82, 46.97], [2.97, 4.7, 44.93], [1.48, 3.2, 44.93], [2.97, 1.71, 44.93], [1.48, 0.22, 44.93], [1.48, 3.1, 42.89], [2.97, 1.61, 42.89], [1.48, 0.12, 42.89], [2.97, 4.59, 42.89], [2.97, 1.5, 40.85], [1.48, 0.01, 40.85], [2.97, 4.48, 40.85], [1.48, 2.99, 40.85], [1.48, 5.86, 38.81], [2.97, 4.37, 38.81], [1.48, 2.88, 38.81], [2.97, 1.39, 38.81], [2.97, 4.26, 36.77], [1.48, 2.77, 36.77], [2.97, 1.28, 36.77], [1.48, 5.75, 36.77], [1.48, 2.67, 34.73], [2.97, 1.17, 34.73], [1.48, 5.65, 34.73], [2.97, 4.16, 34.73], [2.97, 1.07, 32.69], [1.48, 5.54, 32.69], [2.97, 4.05, 32.69], [1.48, 2.56, 32.69], [1.48, 5.43, 30.65], [2.97, 3.94, 30.65], [1.48, 2.45, 30.65], [2.97, 0.96, 30.65], [2.97, 3.83, 28.61], [1.48, 2.34, 28.61], [2.97, 0.85, 28.61], [1.48, 5.32, 28.61], [1.48, 2.23, 26.57], [2.97, 0.74, 26.57], [1.48, 5.21, 26.57], [2.97, 3.72, 26.57]], "relaxed_positions_A": [[0.0, 3.9, 6.79], [0.0, 5.67, 7.36], [1.49, 2.9, 7.38], [2.97, 1.53, 7.75], [1.49, 3.15, 9.3], [2.97, 1.93, 9.74], [1.49, 4.93, 9.79], [1.48, 0.74, 10.27], [0.0, 2.41, 11.68], [0.0, 4.18, 12.2], [1.48, 1.2, 12.2], [0.0, 5.95, 12.71], [1.48, 1.72, 14.11], [0.0, 0.5, 14.63], [1.48, 3.48, 14.63], [1.48, 5.25, 15.14], [0.0, 1.02, 16.54], [0.0, 2.79, 17.06], [1.48, 5.77, 17.06], [0.0, 4.55, 17.57], [1.48, 0.32, 18.98], [0.0, 5.07, 19.49], [1.48, 2.09, 19.49], [1.48, 3.86, 20.0], [0.0, 5.57, 21.4], [0.0, 1.38, 21.89], [1.48, 4.35, 21.92], [0.0, 3.15, 22.4], [1.48, 4.81, 23.89], [2.97, 3.57, 24.37], [1.48, 0.65, 24.05], [1.48, 2.36, 24.64], [1.48, 0.32, 46.98], [2.97, 4.79, 46.98], [1.48, 3.3, 46.98], [2.97, 1.81, 46.98], [2.97, 4.69, 44.94], [1.48, 3.19, 44.94], [2.97, 1.7, 44.94], [1.48, 0.21, 44.94], [1.48, 3.09, 42.9], [2.97, 1.6, 42.9], [1.48, 0.11, 42.9], [2.97, 4.58, 42.9], [2.97, 1.49, 40.86], [1.48, -0.0, 40.86], [2.97, 4.47, 40.86], [1.48, 2.98, 40.86], [1.48, 5.85, 38.83], [2.97, 4.36, 38.83], [1.48, 2.87, 38.83], [2.97, 1.38, 38.83], [2.97, 4.25, 36.79], [1.48, 2.76, 36.79], [2.97, 1.27, 36.79], [1.48, 5.74, 36.79], [1.48, 2.65, 34.75], [2.97, 1.16, 34.75], [1.48, 5.64, 34.75], [2.97, 4.15, 34.75], [2.97, 1.06, 32.71], [1.48, 5.53, 32.71], [2.97, 4.04, 32.71], [1.48, 2.55, 32.71], [1.48, 5.43, 30.65], [2.97, 3.95, 30.63], [1.48, 2.45, 30.65], [2.97, 0.96, 30.67], [2.97, 3.83, 28.58], [1.48, 2.37, 28.6], [2.97, 0.85, 28.61], [1.48, 5.34, 28.55], [1.48, 2.17, 26.59], [2.97, 0.76, 26.6], [1.48, 5.26, 26.55], [2.97, 3.79, 26.46]], "largest_force_eV_per_A": 0.018}, "run_times": ["structure search with the learned potential PET-MAD and D3 (76 atoms): 76 s on 16 vCPUs (Intel Xeon).", "r²SCAN+rVV10 potentials and edges of a bulk crystal in our DFT code, 2 runs (4 to 8 atoms): 5 to 12 s each on 16 vCPUs (AMD EPYC).", "HSE06 band edges of a bulk crystal in our DFT code, 2 runs (4 to 8 atoms): 13 to 26 s each on 16 vCPUs (AMD EPYC, Intel Xeon).", "r²SCAN+rVV10 relaxation of a slab in our DFT code, 3 runs (32 to 76 atoms): 173 to 1,565 s each on 16 vCPUs (Intel Xeon).", "r²SCAN+rVV10 single point of a slab in our DFT code, 3 runs (32 to 76 atoms): 55 to 263 s each on 16 vCPUs (Intel Xeon)."]}